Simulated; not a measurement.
{"material": "Fm-3m YP(100) on P6₃/m Ba₄Ta₂O₉(10-10)", "family": "metals on semiconductors and insulators", "design": {"substrate": "Ba4Ta2O9", "film": "YP", "fit": 1}, "method": "One abrupt interface between two stoichiometric slabs in vacuum, at 0 K, with the film strained to the substrate. Indices are on the axes of each space group's standard setting. Each crystal was relaxed beforehand in r²SCAN+rVV10 in VASP. The learned potential PET-MAD ranked its faces and endings, and with D3 chose the arrangement, and but for magnetic metals and some other magnets set the film's thinning and inner displacements and each slab's far face, which DFT holds as they are. r²SCAN+rVV10 in our DFT code (PAW, 480 eV, dipole correction) relaxed up to 6 Å on each side of the interface, and the same atoms of each slab alone, for up to three pairs of endings. The values are those of the pair with the highest work of separation less the cost of its two cuts, which is the potential's less what the bare slabs gain in DFT. Band edges are those of the unstrained bulk crystals in HSE06, plus any spin–orbit shift from r²SCAN in VASP, lined up by the atoms' potentials in each slab's middle, and followed to the interface along any field there.", "check_against_measurements": {"summary": "The barriers were compared with published measurements on 249 pairs, whatever face was measured and with a pair's two barriers related by its measured gap, and were 0.45 eV off for electrons and 0.53 for holes (root mean square), with the largest misses on wide gaps. Their differences between two substrates under one metal beat predicting none, though for electrons only narrowly without the gaps of over 5 eV, but those between two metals on one substrate didn't: they were 0.44 eV off against 0.38, though 70% of those measured at 0.2 eV or more had the right sign. The works were compared with those of 62 pairs, mostly from liquid drops on ceramics or glass and then raised by 28% (the median by which the solid metals' calculated surface energies exceed their liquids' measured surface tensions), and were 0.76 J/m² too high on average, most of all on nitrides, SiC and diamond, and their differences were worse than predicting none (1.04 against 0.54 J/m²). The dipole is unchecked. Where two metals' barriers were calculated to differ by 0.65 eV or more, the measured difference was typically a third of that, so a ranking of metals is the calculation's, and may not hold in real contacts. The 25 electron barriers that were calculated at 0.6 eV or less, with 1.5 eV or more for holes, were 0.5 eV too low on average. About a fifth of the library was added after this comparison: most of its magnets, ordered alloys and semimetals, every crystal of over 24 atoms, and those with Pr, Nd or a noble gas. Eleven electron barriers with those metals, seven of them Cr's, were then 0.77 eV off, or 0.43 without Cr on BN, which was 2.2 eV too low. Three more were stopped unfinished.", "properties": {"electron barrier": {"bar": "missed, with an error in a change of substrate of 0.63 eV, against a bar of 0.40 and 1.31 for predicting no change", "least_change_taken_as_resolved": "0.65 eV"}, "hole barrier": {"bar": "missed, with an error in a change of substrate of 0.80 eV, against a bar of 0.40 and 1.71 for predicting no change", "least_change_taken_as_resolved": "0.8 eV"}}, "failed": {"a barrier's change between two metals on one substrate": "an error of 0.44 eV, against a bar of 0.40 and 0.38 for predicting no change", "work of separation": "an error in a change of 1.04 J/m², against a bar of 0.45 and 0.54 for predicting no change"}}, "known_limit": "Against measurements of liquid metals on crystals with a gap, this method's works of separation did worse than predicting no change. They are those of ideal, clean faces, and can be many times the measured ones, above all on diamond, SiC and nitrides.", "warnings": ["Only those faces of Ba₄Ta₂O₉ that have small cells were tried, so it may have one of lower energy.", "Nothing tests how far the two crystals would react in time, or whether this interface could be grown. Other faces, endings or oxygen contents can give very different values."], "caution": "Some of these results are doubtful; see the notes after them.", "substrate": {"formula": "Ba4Ta2O9", "space_group": "P6_3/m", "lattice_lengths_A": [6.069, 6.069, 16.417], "face": "(10-10)", "cells_in_the_ending": 1, "outer_planes_before_relaxing": "Ba₂O₂, O at 0.7 Å, O at 1.2 Å, Ta₂ at 1.8 Å (the cut goes through a plane of O₃, and leaves it partly filled, with O)", "on_the_relaxed_bare_face": "each element's outermost atom lies at a depth of 0.0 Å for O, 0.0 Å for Ba and 1.6 Å for Ta", "hse06_gap_eV": 5.6, "r2scan_rvv10_gap_without_spin_orbit_coupling_eV": 4.56, "spin_orbit_coupling_included": true, "bare_ionisation_energy_eV": 4.69, "bare_electron_affinity_eV": -0.91}, "film": {"formula": "YP", "space_group": "Fm-3m", "lattice_lengths_A": [5.67, 5.67, 5.67], "face": "(100)", "cells_in_the_ending": 1, "outer_planes_before_relaxing": "YP, YP at 2.8 Å", "on_the_relaxed_bare_face": "each element's outermost atom lies at a depth of 0.0 Å for P and 0.1 Å for Y", "note": "The lattice lengths are the unstrained crystal's, and the bare levels the strained film's.", "bare_work_function_eV": 4.1}, "fit": "12 cells of YP(100) on 2 of Ba₄Ta₂O₉(10-10), with [011] along [1-210], in 199.3 Å² and 360 atoms; the film is strained by +2.4% and +0.9% in the plane and −0.2% along its normal", "values": {"electron_barrier_eV": 3.08, "hole_barrier_eV": 2.52, "work_of_separation_J_per_m2": 0.52, "shortest_distance_across_A": 2.25, "interface_dipole_eV": 1.92}, "standard_errors": {"electron_barrier_eV": 0.21, "hole_barrier_eV": 0.21, "interface_dipole_eV": 0.21}, "definitions": {"electron_barrier_eV": "The substrate's conduction edge less the Fermi level.", "hole_barrier_eV": "The Fermi level less the substrate's valence edge.", "work_of_separation_J_per_m2": "The energy to part the interface into two relaxed slabs, with the film still strained.", "shortest_distance_across_A": "The shortest distance between an atom of the substrate and one of the film.", "interface_dipole_eV": "How far joining raises the film's levels against the substrate's, from where a common vacuum level puts them.", "standard_errors": "Rough allowances for tied endings, a field in a slab, charge in r²SCAN's bands or a semimetal's gap on the k-mesh. They aren't statistical, and leave out the method's own error."}, "search": ["the learned potential PET-MAD, with D3's dispersion, relaxed 32 placings, and has a work of separation of 0.51 J/m² for this one", "Ba₄Ta₂O₉ ends, before relaxing and in one cell of its face, in Ba₂O₂, O at 0.7 Å, O at 1.2 Å, Ta₂ at 1.8 Å (the cut goes through a plane of O₃, and leaves it partly filled, with O)", "YP ends, before relaxing and in one cell of its face, in YP, YP at 2.8 Å"], "other_endings": [], "bonding": "shortest distance across 2.25 Å (Y–O, the film's atom first); contacts within 1.17 times their covalent radii and 0.7 Å of both atoms' shortest: Y–O 2.0 per nm² at 2.25 Å, Y–Ba 1.0 per nm² at 3.20 Å, P–Ba 2.0 per nm² at 3.39–3.48 Å", "structure": {"cell_A": [[12.139, 0.0, 0.0], [0.0, 16.417, 0.0], [0.0, 0.0, 50.4]], "symbols": "Ba Ba O O O O Ta Ta O O O O O Ba Ba Ba Ba O O O O O Ba Ba Ta Ta O O O O O O O O Ba Ba Ta Ta O O O O O Ba Ba Ba Ba O O O O O Ba Ba Ta Ta O O O O O O O O Ba Ba Ta Ta O O O O O Ba Ba Ba Ba O O O O O Ba Ba Ta Ta O O O O O O O O Ba Ba Ta Ta O O O O O Ba Ba Ba Ba O O O O O Ta Ta O O O O Ba Ba Ba Ba O O O O Ta Ta O O O O O Ba Ba Ba Ba O O O O O Ba Ba Ta Ta O O O O O O O O Ba Ba Ta Ta O O O O O Ba Ba Ba Ba O O O O O Ba Ba Ta Ta O O O O O O O O Ba Ba Ta Ta O O O O O Ba Ba Ba Ba O O O O O Ba Ba Ta Ta O O O O O O O O Ba Ba Ta Ta O O O O O Ba Ba Ba Ba O O O O O Ta Ta O O O O Ba Ba Y P Y P Y P Y P Y P Y P Y P Y P Y P Y P Y P Y P Y P Y P Y P Y P Y P Y P Y P Y P Y P Y P Y P Y P Y P Y P Y P Y P Y P Y P Y P Y P Y P Y P Y P Y P Y P Y P Y P Y P Y P Y P Y P Y P Y P Y P Y P Y P Y P Y P Y P Y P Y P Y P Y P Y P Y P Y P Y P Y P", "substrate_atoms": 240, "positions_from_the_learned_potential_A": [[3.09, 14.19, 6.97], [3.08, 10.43, 6.98], [5.56, 9.93, 6.97], [5.57, 14.69, 6.98], [1.23, 12.31, 7.6], [4.56, 12.31, 8.04], [0.01, 10.81, 8.52], [0.02, 13.81, 8.52], [1.65, 14.68, 8.98], [1.64, 9.92, 8.98], [4.83, 10.02, 9.73], [4.84, 14.6, 9.73], [0.3, 12.31, 10.09], [3.04, 12.32, 10.36], [3.11, 4.1, 10.72], [3.06, 16.41, 10.37], [3.05, 8.21, 10.38], [5.85, 4.1, 10.71], [1.49, 6.36, 11.08], [1.49, 1.84, 11.08], [4.53, 1.69, 11.58], [4.53, 6.51, 11.58], [6.06, 14.26, 12.06], [6.06, 10.38, 12.06], [6.13, 5.6, 12.05], [6.13, 2.6, 12.04], [2.64, 9.97, 12.19], [2.64, 14.66, 12.19], [1.48, 4.1, 12.73], [4.2, 12.31, 12.83], [4.83, 4.1, 13.08], [1.58, 12.31, 13.33], [0.42, 6.43, 13.73], [0.42, 1.77, 13.73], [3.03, 2.17, 13.84], [3.03, 6.04, 13.84], [3.03, 10.83, 13.84], [3.03, 13.8, 13.84], [4.66, 14.64, 14.3], [4.66, 9.98, 14.3], [1.82, 9.98, 15.02], [1.82, 14.64, 15.02], [3.32, 12.31, 15.36], [0.0, 12.31, 15.59], [0.0, 4.1, 15.59], [0.0, 0.0, 15.59], [0.0, 8.21, 15.59], [2.74, 4.1, 15.83], [4.25, 6.43, 16.16], [4.25, 1.77, 16.16], [1.4, 1.77, 16.88], [1.4, 6.43, 16.88], [3.03, 14.25, 17.34], [3.03, 10.38, 17.34], [3.03, 5.59, 17.34], [3.03, 2.62, 17.34], [5.65, 9.98, 17.45], [5.65, 14.64, 17.45], [4.49, 4.1, 17.85], [1.17, 12.31, 18.09], [1.87, 4.1, 18.35], [4.61, 12.31, 18.59], [3.45, 6.43, 18.99], [3.45, 1.77, 18.99], [0.0, 2.17, 19.1], [0.0, 6.04, 19.1], [0.0, 10.83, 19.1], [0.0, 13.8, 19.1], [1.63, 14.64, 19.56], [1.63, 9.98, 19.56], [4.85, 9.98, 20.28], [4.85, 14.64, 20.28], [0.29, 12.31, 20.61], [3.03, 12.31, 20.85], [3.03, 4.1, 20.85], [3.03, 0.0, 20.85], [3.03, 8.21, 20.85], [5.78, 4.1, 21.08], [1.21, 6.43, 21.42], [1.21, 1.77, 21.42], [4.44, 1.77, 22.14], [4.44, 6.43, 22.14], [6.07, 14.25, 22.6], [6.07, 10.38, 22.6], [6.07, 5.59, 22.6], [6.07, 2.62, 22.6], [2.62, 9.98, 22.71], [2.62, 14.64, 22.71], [1.45, 4.11, 23.15], [4.26, 12.31, 23.36], [4.89, 4.1, 23.61], [1.55, 12.31, 23.72], [0.36, 6.43, 24.29], [0.37, 1.78, 24.29], [3.07, 2.16, 24.4], [3.07, 6.06, 24.4], [2.98, 10.81, 24.39], [2.98, 13.81, 24.39], [4.58, 14.74, 24.84], [4.57, 9.87, 24.84], [1.55, 10.09, 25.38], [1.56, 14.54, 25.38], [3.29, 12.31, 25.73], [12.09, 12.31, 25.73], [0.04, 4.11, 26.05], [0.05, 16.38, 26.06], [0.04, 8.24, 26.06], [2.87, 4.1, 26.3], [4.41, 6.43, 26.85], [4.41, 1.77, 26.85], [1.56, 1.68, 27.37], [1.56, 6.53, 27.36], [3.1, 5.57, 27.92], [3.1, 2.63, 27.92], [4.53, 4.1, 28.3], [1.77, 4.1, 28.64], [3.51, 6.27, 29.65], [3.51, 1.94, 29.65], [0.02, 2.19, 29.34], [0.02, 6.04, 29.34], [9.16, 14.19, 6.97], [9.15, 10.43, 6.98], [11.63, 9.93, 6.97], [11.64, 14.69, 6.98], [7.3, 12.31, 7.6], [10.63, 12.31, 8.04], [6.08, 10.81, 8.52], [6.08, 13.81, 8.52], [7.72, 14.68, 8.98], [7.71, 9.92, 8.98], [10.9, 10.02, 9.73], [10.91, 14.6, 9.73], [6.37, 12.31, 10.09], [9.11, 12.32, 10.36], [9.18, 4.1, 10.72], [9.13, 16.41, 10.37], [9.12, 8.21, 10.38], [11.92, 4.1, 10.71], [7.56, 6.36, 11.08], [7.56, 1.84, 11.08], [10.6, 1.69, 11.58], [10.6, 6.51, 11.58], [12.13, 14.26, 12.06], [12.13, 10.38, 12.06], [0.06, 5.6, 12.05], [0.06, 2.6, 12.04], [8.71, 9.97, 12.19], [8.71, 14.66, 12.19], [7.55, 4.1, 12.73], [10.27, 12.31, 12.83], [10.9, 4.1, 13.08], [7.64, 12.31, 13.33], [6.48, 6.43, 13.73], [6.48, 1.77, 13.73], [9.1, 2.17, 13.84], [9.1, 6.04, 13.84], [9.1, 10.83, 13.84], [9.1, 13.8, 13.84], [10.73, 14.64, 14.3], [10.73, 9.98, 14.3], [7.89, 9.98, 15.02], [7.89, 14.64, 15.02], [9.39, 12.31, 15.36], [6.07, 12.31, 15.59], [6.07, 4.1, 15.59], [6.07, 0.0, 15.59], [6.07, 8.21, 15.59], [8.81, 4.1, 15.83], [10.32, 6.43, 16.16], [10.32, 1.77, 16.16], [7.47, 1.77, 16.88], [7.47, 6.43, 16.88], [9.1, 14.25, 17.34], [9.1, 10.38, 17.34], [9.1, 5.59, 17.34], [9.1, 2.62, 17.34], [11.72, 9.98, 17.45], [11.72, 14.64, 17.45], [10.56, 4.1, 17.85], [7.24, 12.31, 18.09], [7.94, 4.1, 18.35], [10.68, 12.31, 18.59], [9.52, 6.43, 18.99], [9.52, 1.77, 18.99], [6.07, 2.17, 19.1], [6.07, 6.04, 19.1], [6.07, 10.83, 19.1], [6.07, 13.8, 19.1], [7.7, 14.64, 19.56], [7.7, 9.98, 19.56], [10.92, 9.98, 20.28], [10.92, 14.64, 20.28], [6.36, 12.31, 20.61], [9.1, 12.31, 20.85], [9.1, 4.1, 20.85], [9.1, 0.0, 20.85], [9.1, 8.21, 20.85], [11.85, 4.1, 21.08], [7.28, 6.43, 21.42], [7.28, 1.77, 21.42], [10.51, 1.77, 22.14], [10.51, 6.43, 22.14], [12.14, 14.25, 22.6], [12.14, 10.38, 22.6], [12.14, 5.59, 22.6], [12.14, 2.62, 22.6], [8.69, 9.98, 22.71], [8.69, 14.64, 22.71], [7.52, 4.1, 23.18], [10.34, 12.31, 23.37], [10.97, 4.1, 23.61], [7.63, 12.31, 23.71], [6.44, 6.47, 24.24], [6.45, 1.74, 24.24], [9.12, 2.15, 24.39], [9.11, 6.07, 24.39], [9.05, 10.81, 24.39], [9.06, 13.81, 24.39], [10.64, 14.75, 24.86], [10.63, 9.86, 24.86], [7.61, 10.09, 25.37], [7.62, 14.53, 25.37], [9.35, 12.31, 25.73], [6.03, 12.32, 25.73], [6.14, 4.11, 26.01], [6.09, 16.37, 26.02], [6.08, 8.26, 26.03], [9.23, 4.1, 26.29], [10.64, 6.49, 27.25], [10.63, 1.72, 27.24], [7.75, 1.74, 26.96], [7.75, 6.47, 26.96], [9.11, 5.57, 27.91], [9.11, 2.64, 27.91], [10.48, 4.1, 28.58], [7.71, 4.11, 28.38], [8.8, 6.27, 29.66], [8.8, 1.94, 29.66], [6.12, 2.1, 29.17], [6.13, 6.12, 29.16], [8.18, 14.36, 43.31], [10.2, 12.31, 43.43], [10.2, 12.31, 40.6], [8.18, 14.36, 40.57], [8.18, 14.36, 37.76], [10.2, 12.3, 37.76], [10.19, 12.3, 34.92], [8.16, 14.37, 34.93], [8.17, 14.36, 32.19], [10.18, 12.31, 32.08], [8.18, 10.26, 43.31], [10.2, 8.2, 43.43], [10.2, 8.2, 40.6], [8.18, 10.25, 40.57], [8.18, 10.25, 37.76], [10.2, 8.2, 37.76], [10.17, 8.21, 34.94], [8.16, 10.24, 34.93], [8.17, 10.26, 32.19], [10.3, 8.23, 32.11], [8.18, 6.15, 43.31], [10.2, 4.1, 43.43], [10.2, 4.1, 40.6], [8.18, 6.15, 40.57], [8.18, 6.15, 37.76], [10.2, 4.1, 37.76], [10.14, 4.1, 34.95], [8.18, 6.14, 34.88], [8.41, 6.15, 31.87], [10.38, 4.1, 32.15], [8.18, 2.05, 43.31], [10.2, 16.41, 43.43], [10.2, 16.41, 40.6], [8.18, 2.04, 40.57], [8.18, 2.04, 37.76], [10.2, 16.41, 37.76], [10.16, 16.4, 34.94], [8.18, 2.05, 34.88], [8.42, 2.04, 31.87], [10.3, 16.38, 32.11], [0.09, 14.36, 43.31], [2.11, 12.31, 43.43], [2.11, 12.31, 40.6], [0.08, 14.36, 40.57], [0.09, 14.36, 37.76], [2.11, 12.3, 37.76], [2.12, 12.3, 34.92], [0.08, 14.34, 34.96], [0.09, 14.32, 32.23], [2.13, 12.31, 32.08], [0.09, 10.26, 43.31], [2.11, 8.2, 43.43], [2.11, 8.2, 40.6], [0.08, 10.25, 40.57], [0.09, 10.25, 37.76], [2.11, 8.2, 37.76], [2.14, 8.21, 34.94], [0.08, 10.27, 34.96], [0.09, 10.3, 32.23], [2.01, 8.24, 32.11], [0.09, 6.15, 43.31], [2.11, 4.1, 43.43], [2.11, 4.1, 40.6], [0.08, 6.15, 40.57], [0.09, 6.15, 37.76], [2.11, 4.1, 37.76], [2.17, 4.1, 34.95], [0.08, 6.16, 35.1], [0.09, 6.19, 32.54], [1.93, 4.1, 32.16], [0.09, 2.05, 43.31], [2.11, 16.41, 43.43], [2.11, 16.41, 40.6], [0.08, 2.04, 40.57], [0.09, 2.04, 37.76], [2.11, 16.41, 37.76], [2.14, 16.4, 34.94], [0.08, 2.03, 35.1], [0.09, 2.0, 32.54], [2.02, 16.37, 32.12], [4.13, 14.36, 43.31], [6.16, 12.31, 43.43], [6.16, 12.31, 40.6], [4.13, 14.36, 40.57], [4.13, 14.36, 37.76], [6.16, 12.3, 37.76], [6.15, 12.3, 34.91], [4.14, 14.37, 34.93], [4.14, 14.36, 32.19], [6.16, 12.31, 32.08], [4.13, 10.26, 43.31], [6.16, 8.2, 43.43], [6.16, 8.2, 40.6], [4.13, 10.25, 40.57], [4.13, 10.25, 37.76], [6.16, 8.2, 37.76], [6.15, 8.13, 34.83], [4.14, 10.24, 34.93], [4.14, 10.26, 32.19], [6.15, 8.18, 31.94], [4.13, 6.15, 43.31], [6.16, 4.1, 43.43], [6.16, 4.1, 40.6], [4.13, 6.15, 40.57], [4.13, 6.15, 37.76], [6.16, 4.1, 37.76], [6.15, 4.1, 34.75], [4.12, 6.15, 34.88], [3.89, 6.15, 31.87], [6.15, 4.1, 31.88], [4.13, 2.05, 43.31], [6.16, 16.41, 43.43], [6.16, 16.41, 40.6], [4.13, 2.04, 40.57], [4.13, 2.04, 37.76], [6.16, 16.41, 37.76], [6.15, 0.06, 34.83], [4.12, 2.05, 34.88], [3.89, 2.03, 31.87], [6.15, 0.01, 31.94]], "relaxed_positions_A": [[3.09, 14.19, 6.97], [3.08, 10.43, 6.98], [5.56, 9.93, 6.97], [5.57, 14.69, 6.98], [1.23, 12.31, 7.6], [4.56, 12.31, 8.04], [0.01, 10.81, 8.52], [0.02, 13.81, 8.52], [1.65, 14.68, 8.98], [1.64, 9.92, 8.98], [4.83, 10.02, 9.73], [4.84, 14.6, 9.73], [0.3, 12.31, 10.09], [3.04, 12.32, 10.36], [3.11, 4.1, 10.72], [3.06, 16.41, 10.37], [3.05, 8.21, 10.38], [5.85, 4.1, 10.71], [1.49, 6.36, 11.08], [1.49, 1.84, 11.08], [4.53, 1.69, 11.58], [4.53, 6.51, 11.58], [6.06, 14.26, 12.06], [6.06, 10.38, 12.06], [6.13, 5.6, 12.05], [6.13, 2.6, 12.04], [2.64, 9.97, 12.19], [2.64, 14.66, 12.19], [1.48, 4.1, 12.73], [4.2, 12.31, 12.83], [4.83, 4.1, 13.08], [1.58, 12.31, 13.33], [0.42, 6.43, 13.73], [0.42, 1.77, 13.73], [3.03, 2.17, 13.84], [3.03, 6.04, 13.84], [3.03, 10.83, 13.84], [3.03, 13.8, 13.84], [4.66, 14.64, 14.3], [4.66, 9.98, 14.3], [1.82, 9.98, 15.02], [1.82, 14.64, 15.02], [3.32, 12.31, 15.36], [0.0, 12.31, 15.59], [0.0, 4.1, 15.59], [0.0, 0.0, 15.59], [0.0, 8.21, 15.59], [2.74, 4.1, 15.83], [4.25, 6.43, 16.16], [4.25, 1.77, 16.16], [1.4, 1.77, 16.88], [1.4, 6.43, 16.88], [3.03, 14.25, 17.34], [3.03, 10.38, 17.34], [3.03, 5.59, 17.34], [3.03, 2.62, 17.34], [5.65, 9.98, 17.45], [5.65, 14.64, 17.45], [4.49, 4.1, 17.85], [1.17, 12.31, 18.09], [1.87, 4.1, 18.35], [4.61, 12.31, 18.59], [3.45, 6.43, 18.99], [3.45, 1.77, 18.99], [0.0, 2.17, 19.1], [0.0, 6.04, 19.1], [0.0, 10.83, 19.1], [0.0, 13.8, 19.1], [1.63, 14.64, 19.56], [1.63, 9.98, 19.56], [4.85, 9.98, 20.28], [4.85, 14.64, 20.28], [0.29, 12.31, 20.61], [3.03, 12.31, 20.85], [3.03, 4.1, 20.85], [3.03, 0.0, 20.85], [3.03, 8.21, 20.85], [5.78, 4.1, 21.08], [1.21, 6.43, 21.42], [1.21, 1.77, 21.42], [4.44, 1.77, 22.14], [4.44, 6.43, 22.14], [6.07, 14.25, 22.6], [6.07, 10.38, 22.6], [6.07, 5.59, 22.6], [6.07, 2.62, 22.6], [2.62, 9.98, 22.71], [2.62, 14.64, 22.71], [1.46, 4.1, 23.14], [4.26, 12.31, 23.34], [4.9, 4.1, 23.61], [1.56, 12.31, 23.72], [0.37, 6.43, 24.28], [0.37, 1.78, 24.28], [3.06, 2.16, 24.4], [3.07, 6.05, 24.4], [2.99, 10.82, 24.39], [2.99, 13.81, 24.39], [4.59, 14.73, 24.83], [4.59, 9.89, 24.83], [1.57, 10.09, 25.39], [1.58, 14.53, 25.39], [3.32, 12.31, 25.72], [12.08, 12.31, 25.76], [0.03, 4.1, 26.04], [0.04, 16.38, 26.07], [0.04, 8.25, 26.07], [2.86, 4.1, 26.29], [4.41, 6.42, 26.83], [4.41, 1.79, 26.83], [1.56, 1.68, 27.36], [1.56, 6.53, 27.36], [3.1, 5.56, 27.91], [3.1, 2.64, 27.91], [4.54, 4.1, 28.29], [1.78, 4.1, 28.63], [3.52, 6.26, 29.64], [3.52, 1.94, 29.64], [0.01, 2.18, 29.32], [0.01, 6.03, 29.32], [9.16, 14.19, 6.97], [9.15, 10.43, 6.98], [11.63, 9.93, 6.97], [11.64, 14.69, 6.98], [7.3, 12.31, 7.6], [10.63, 12.31, 8.04], [6.08, 10.81, 8.52], [6.08, 13.81, 8.52], [7.72, 14.68, 8.98], [7.71, 9.92, 8.98], [10.9, 10.02, 9.73], [10.91, 14.6, 9.73], [6.37, 12.31, 10.09], [9.11, 12.32, 10.36], [9.18, 4.1, 10.72], [9.13, 16.41, 10.37], [9.12, 8.21, 10.38], [11.92, 4.1, 10.71], [7.56, 6.36, 11.08], [7.56, 1.84, 11.08], [10.6, 1.69, 11.58], [10.6, 6.51, 11.58], [12.13, 14.26, 12.06], [12.13, 10.38, 12.06], [0.06, 5.6, 12.05], [0.06, 2.6, 12.04], [8.71, 9.97, 12.19], [8.71, 14.66, 12.19], [7.55, 4.1, 12.73], [10.27, 12.31, 12.83], [10.9, 4.1, 13.08], [7.64, 12.31, 13.33], [6.48, 6.43, 13.73], [6.48, 1.77, 13.73], [9.1, 2.17, 13.84], [9.1, 6.04, 13.84], [9.1, 10.83, 13.84], [9.1, 13.8, 13.84], [10.73, 14.64, 14.3], [10.73, 9.98, 14.3], [7.89, 9.98, 15.02], [7.89, 14.64, 15.02], [9.39, 12.31, 15.36], [6.07, 12.31, 15.59], [6.07, 4.1, 15.59], [6.07, 0.0, 15.59], [6.07, 8.21, 15.59], [8.81, 4.1, 15.83], [10.32, 6.43, 16.16], [10.32, 1.77, 16.16], [7.47, 1.77, 16.88], [7.47, 6.43, 16.88], [9.1, 14.25, 17.34], [9.1, 10.38, 17.34], [9.1, 5.59, 17.34], [9.1, 2.62, 17.34], [11.72, 9.98, 17.45], [11.72, 14.64, 17.45], [10.56, 4.1, 17.85], [7.24, 12.31, 18.09], [7.94, 4.1, 18.35], [10.68, 12.31, 18.59], [9.52, 6.43, 18.99], [9.52, 1.77, 18.99], [6.07, 2.17, 19.1], [6.07, 6.04, 19.1], [6.07, 10.83, 19.1], [6.07, 13.8, 19.1], [7.7, 14.64, 19.56], [7.7, 9.98, 19.56], [10.92, 9.98, 20.28], [10.92, 14.64, 20.28], [6.36, 12.31, 20.61], [9.1, 12.31, 20.85], [9.1, 4.1, 20.85], [9.1, 0.0, 20.85], [9.1, 8.21, 20.85], [11.85, 4.1, 21.08], [7.28, 6.43, 21.42], [7.28, 1.77, 21.42], [10.51, 1.77, 22.14], [10.51, 6.43, 22.14], [12.14, 14.25, 22.6], [12.14, 10.38, 22.6], [12.14, 5.59, 22.6], [12.14, 2.62, 22.6], [8.69, 9.98, 22.71], [8.69, 14.64, 22.71], [7.53, 4.1, 23.17], [10.33, 12.31, 23.34], [10.97, 4.1, 23.6], [7.64, 12.31, 23.71], [6.45, 6.47, 24.24], [6.45, 1.74, 24.24], [9.11, 2.15, 24.4], [9.11, 6.06, 24.4], [9.06, 10.81, 24.39], [9.06, 13.81, 24.39], [10.66, 14.74, 24.84], [10.66, 9.88, 24.84], [7.64, 10.1, 25.39], [7.64, 14.53, 25.39], [9.39, 12.31, 25.72], [6.02, 12.31, 25.76], [6.14, 4.1, 26.0], [6.08, 16.36, 26.04], [6.08, 8.26, 26.05], [9.23, 4.11, 26.28], [10.64, 6.48, 27.23], [10.64, 1.73, 27.23], [7.76, 1.75, 26.94], [7.76, 6.46, 26.94], [9.11, 5.57, 27.9], [9.11, 2.64, 27.9], [10.48, 4.1, 28.57], [7.71, 4.1, 28.36], [8.8, 6.26, 29.65], [8.8, 1.94, 29.65], [6.12, 2.08, 29.13], [6.12, 6.13, 29.13], [8.18, 14.36, 43.3], [10.2, 12.31, 43.42], [10.2, 12.31, 40.59], [8.17, 14.36, 40.56], [8.18, 14.36, 37.75], [10.2, 12.31, 37.75], [10.19, 12.31, 34.92], [8.16, 14.37, 34.91], [8.18, 14.36, 32.17], [10.18, 12.31, 32.05], [8.18, 10.26, 43.3], [10.2, 8.2, 43.42], [10.2, 8.2, 40.59], [8.17, 10.26, 40.56], [8.18, 10.25, 37.75], [10.2, 8.2, 37.75], [10.16, 8.21, 34.94], [8.16, 10.25, 34.91], [8.18, 10.26, 32.17], [10.29, 8.24, 32.08], [8.18, 6.15, 43.3], [10.2, 4.1, 43.42], [10.2, 4.1, 40.59], [8.17, 6.15, 40.56], [8.18, 6.15, 37.75], [10.2, 4.1, 37.75], [10.14, 4.1, 34.95], [8.18, 6.15, 34.86], [8.39, 6.16, 31.86], [10.37, 4.1, 32.12], [8.18, 2.05, 43.3], [10.2, 16.41, 43.42], [10.2, 16.41, 40.59], [8.17, 2.05, 40.56], [8.18, 2.05, 37.75], [10.2, 16.41, 37.75], [10.16, 16.4, 34.94], [8.18, 2.05, 34.86], [8.39, 2.04, 31.86], [10.29, 16.37, 32.08], [0.08, 14.36, 43.3], [2.11, 12.31, 43.42], [2.11, 12.31, 40.59], [0.08, 14.36, 40.56], [0.08, 14.36, 37.75], [2.11, 12.31, 37.75], [2.11, 12.31, 34.92], [0.08, 14.34, 34.96], [0.08, 14.33, 32.24], [2.12, 12.31, 32.05], [0.08, 10.26, 43.3], [2.11, 8.2, 43.42], [2.11, 8.2, 40.59], [0.08, 10.26, 40.56], [0.08, 10.25, 37.75], [2.11, 8.2, 37.75], [2.14, 8.21, 34.94], [0.08, 10.27, 34.96], [0.08, 10.29, 32.24], [2.01, 8.25, 32.09], [0.08, 6.15, 43.3], [2.11, 4.1, 43.42], [2.11, 4.1, 40.59], [0.08, 6.15, 40.56], [0.08, 6.15, 37.75], [2.11, 4.1, 37.75], [2.17, 4.1, 34.95], [0.08, 6.16, 35.08], [0.09, 6.19, 32.52], [1.93, 4.1, 32.12], [0.08, 2.05, 43.3], [2.11, 16.41, 43.42], [2.11, 16.41, 40.59], [0.08, 2.05, 40.56], [0.08, 2.05, 37.75], [2.11, 16.41, 37.75], [2.14, 16.4, 34.94], [0.08, 2.03, 35.08], [0.09, 2.01, 32.52], [2.01, 16.37, 32.09], [4.13, 14.36, 43.3], [6.15, 12.31, 43.42], [6.15, 12.31, 40.59], [4.13, 14.36, 40.56], [4.13, 14.36, 37.75], [6.15, 12.31, 37.75], [6.15, 12.31, 34.91], [4.15, 14.37, 34.91], [4.13, 14.36, 32.18], [6.15, 12.31, 32.04], [4.13, 10.26, 43.3], [6.15, 8.2, 43.42], [6.15, 8.2, 40.59], [4.13, 10.26, 40.56], [4.13, 10.25, 37.75], [6.15, 8.2, 37.75], [6.15, 8.14, 34.83], [4.14, 10.25, 34.91], [4.13, 10.26, 32.18], [6.15, 8.21, 31.91], [4.13, 6.15, 43.3], [6.15, 4.1, 43.42], [6.15, 4.1, 40.59], [4.13, 6.15, 40.56], [4.13, 6.15, 37.75], [6.15, 4.1, 37.75], [6.15, 4.1, 34.75], [4.13, 6.15, 34.87], [3.9, 6.16, 31.86], [6.15, 4.1, 31.86], [4.13, 2.05, 43.3], [6.15, 16.41, 43.42], [6.15, 16.41, 40.59], [4.13, 2.05, 40.56], [4.13, 2.05, 37.75], [6.15, 16.41, 37.75], [6.15, 0.06, 34.83], [4.13, 2.05, 34.87], [3.9, 2.04, 31.86], [6.15, -0.01, 31.91]], "largest_force_eV_per_A": 0.013}, "notes_on_the_results": {"warnings": ["Ba₄Ta₂O₉'s bare levels, and so the dipole, are those of its partly filled plane, and may be far from a real surface's. So may the line-up, where the crystals hardly bond.", "YP has few states at its Fermi level, which its faces, strain or doping can therefore move, and it's calculated without spin–orbit coupling. On this k-mesh its slab shows a gap of 0.42 eV, within which that level is unsure, and the standard errors allow half of it."]}, "run_times": ["structure search with the learned potential PET-MAD and D3 (360 atoms): 677 s on 16 vCPUs (AMD EPYC).", "r²SCAN+rVV10 potentials and edges of a bulk crystal in our DFT code (30 atoms): 9 s on 16 vCPUs (AMD EPYC).", "HSE06 band edges of a bulk crystal in our DFT code (30 atoms): 21 s on 60 vCPUs (AMD EPYC).", "r²SCAN+rVV10 relaxation of a slab in our DFT code (360 atoms): 1,305 s on 60 vCPUs (Intel Xeon).", "r²SCAN+rVV10 single point of a slab in our DFT code (360 atoms): 334 s on 60 vCPUs (Intel Xeon).", "r²SCAN+rVV10 relaxation of a slab in our DFT code, 2 runs (120 to 240 atoms): 232 to 1,073 s each on 16 vCPUs (Intel Xeon).", "r²SCAN+rVV10 single point of a slab in our DFT code, 2 runs (120 to 240 atoms): 116 to 453 s each on 16 vCPUs (Intel Xeon)."]}